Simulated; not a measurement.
{"material": "Fm-3m MgS(100) on P4/n SrBr₂(001)", "family": "junctions of semiconductors and insulators", "design": {"substrate": "SrBr2", "film": "MgS", "fit": 1}, "method": "One abrupt interface between two stoichiometric slabs in vacuum, at 0 K, with the film strained to the substrate. Indices are on the axes of each space group's standard setting. Each crystal was relaxed beforehand in r²SCAN+rVV10 in VASP. The learned potential PET-MAD ranked its faces and endings, and with D3 chose the arrangement, and but for magnetic metals and some other magnets set the film's thinning and inner displacements and each slab's far face, which DFT holds as they are. r²SCAN+rVV10 in our DFT code (PAW, 480 eV, dipole correction) relaxed up to 6 Å on each side of the interface, and the same atoms of each slab alone, for up to three pairs of endings. The values are those of the pair with the highest work of separation less the cost of its two cuts, which is the potential's less what the bare slabs gain in DFT. Band edges are those of the unstrained bulk crystals in HSE06, plus any spin–orbit shift from r²SCAN in VASP, lined up by the atoms' potentials in each slab's middle, and followed to the interface along any field there.", "check_against_measurements": {"summary": "The valence offsets were compared with published measurements on 103 pairs, whatever face was measured, and the conduction offsets on 40, many of them derived from measured gaps. They were 0.91 and 0.93 eV off (root mean square). Half of the valence offsets were within 0.38 eV, but 19 missed by over 1 eV, and the worst by 3.9 eV. Sorted afterwards, those with a face that is said to be made neutral by a partly filled plane, or with a warning of a field, did no better than predicting no change, and those with a gap of over 6 eV were about 1.2 eV off. The work and the dipole are unchecked. About a fifth of the library was added after this comparison: most of its magnets, ordered alloys and semimetals, every crystal of over 24 atoms, and those with Pr, Nd or a noble gas.", "properties": {"valence offset": {"bar": "missed, with a mean error in a change of 0.92 eV, against a bar of 0.35 and 1.76 for predicting no change", "least_change_taken_as_resolved": "0.95 eV"}, "conduction offset": {"bar": "missed, with a mean error in a change of 0.70 eV, against a bar of 0.35 and 1.42 for predicting no change", "least_change_taken_as_resolved": "0.95 eV"}}}, "known_limit": "Our DFT code often warns that a k-mesh, which is shifted off Γ, lacks the crystal's symmetry. For 107 bulk crystals with that warning, the HSE06 gaps were within 0.1 eV of VASP's. Its effect on the slabs is untested.", "warnings": ["Only those faces of SrBr₂ that have small cells were tried, so it may have one of lower energy.", "Nothing tests how far the two crystals would react in time, or whether this interface could be grown. Other faces, endings or oxygen contents can give very different values."], "caution": "Some of these results are doubtful; see the notes after them.", "substrate": {"formula": "SrBr2", "space_group": "P4/n", "lattice_lengths_A": [11.598, 11.598, 7.085], "face": "(001)", "cells_in_the_ending": 1, "outer_planes_before_relaxing": "Br, Br₄ at 0.9 Å, Sr₄ at 1.8 Å, SrBr₄ at 2.7 Å (the cut goes through a plane of Br₂, and leaves it partly filled, with Br)", "on_the_relaxed_bare_face": "each element's outermost atom lies at a depth of 0.0 Å for Br and 1.8 Å for Sr", "hse06_gap_eV": 5.51, "r2scan_rvv10_gap_without_spin_orbit_coupling_eV": 5.03, "spin_orbit_coupling_included": true, "bare_ionisation_energy_eV": 7.25, "bare_electron_affinity_eV": 1.74}, "film": {"formula": "MgS", "space_group": "Fm-3m", "lattice_lengths_A": [5.18, 5.18, 5.18], "face": "(100)", "cells_in_the_ending": 1, "outer_planes_before_relaxing": "MgS, MgS at 2.6 Å", "on_the_relaxed_bare_face": "each element's outermost atom lies at a depth of 0.0 Å for S and 0.2 Å for Mg", "note": "The lattice lengths are the unstrained crystal's, and the bare levels the strained film's.", "hse06_gap_eV": 3.83, "r2scan_rvv10_gap_without_spin_orbit_coupling_eV": 3.46, "spin_orbit_coupling_included": false, "bare_ionisation_energy_eV": 6.0, "bare_electron_affinity_eV": 2.16}, "fit": "10 cells of MgS(100) on 1 of SrBr₂(001), with [021] along [100], in 134.5 Å² and 230 atoms; the film is strained by +0.1% and +0.1% in the plane and +0.1% along its normal", "values": {"valence_offset_eV": 1.23, "conduction_offset_eV": -0.44, "work_of_separation_J_per_m2": 0.4, "shortest_distance_across_A": 2.46, "interface_dipole_eV": -0.02, "alignment": "straddling (type I), with the lower conduction edge in MgS and the higher valence edge in MgS"}, "standard_errors": {}, "definitions": {"valence_offset_eV": "The film's valence edge less the substrate's.", "conduction_offset_eV": "The film's conduction edge less the substrate's.", "work_of_separation_J_per_m2": "The energy to part the interface into two relaxed slabs, with the film still strained.", "shortest_distance_across_A": "The shortest distance between an atom of the substrate and one of the film.", "interface_dipole_eV": "How far joining raises the film's levels against the substrate's, from where a common vacuum level puts them."}, "search": ["the learned potential PET-MAD, with D3's dispersion, relaxed 32 placings, and has a work of separation of 0.43 J/m² for this one", "SrBr₂ ends, before relaxing and in one cell of its face, in Br, Br₄ at 0.9 Å, Sr₄ at 1.8 Å, SrBr₄ at 2.7 Å (the cut goes through a plane of Br₂, and leaves it partly filled, with Br)", "MgS ends, before relaxing and in one cell of its face, in MgS, MgS at 2.6 Å"], "other_endings": [], "bonding": "shortest distance across 2.46 Å (Mg–Br, the film's atom first); contacts within 1.17 times their covalent radii and 0.7 Å of both atoms' shortest: Mg–Br 3.7 per nm² at 2.46–2.79 Å, S–Sr 1.5 per nm² at 3.17 Å", "structure": {"cell_A": [[11.598, 0.0, 0.0], [0.0, 11.598, 0.0], [0.0, 0.0, 51.84]], "symbols": "Br Br Br Br Br Sr Sr Sr Sr Sr Br Br Br Br Br Br Br Br Br Br Sr Sr Sr Sr Sr Br Br Br Br Br Br Br Br Br Br Sr Sr Sr Sr Sr Br Br Br Br Br Br Br Br Br Br Sr Sr Sr Sr Sr Br Br Br Br Br Br Br Br Br Br Sr Sr Sr Sr Sr Br Br Br Br Br Br Br Br Br Br Sr Sr Sr Sr Sr Br Br Br Br Br Mg S Mg S Mg S Mg S Mg S Mg S Mg S Mg S Mg S Mg S Mg S Mg S Mg S Mg S Mg S Mg S Mg S Mg S Mg S Mg S Mg S Mg S Mg S Mg S Mg S Mg S Mg S Mg S Mg S Mg S Mg S Mg S Mg S Mg S Mg S Mg S Mg S Mg S Mg S Mg S Mg S Mg S Mg S Mg S Mg S Mg S Mg S Mg S Mg S Mg S Mg S Mg S Mg S Mg S Mg S Mg S Mg S Mg S Mg S Mg S Mg S Mg S Mg S Mg S Mg S Mg S Mg S Mg S Mg S Mg S", "substrate_atoms": 90, "positions_from_the_learned_potential_A": [[5.8, 5.8, 6.58], [9.19, 6.78, 7.8], [10.69, 3.17, 7.83], [2.41, 4.82, 7.8], [0.92, 8.43, 7.84], [9.74, 9.61, 8.77], [7.63, 4.19, 8.42], [1.85, 1.99, 8.76], [3.97, 7.41, 8.42], [11.6, 5.8, 9.37], [8.17, 1.0, 9.44], [4.79, 2.44, 9.5], [3.43, 10.6, 9.44], [6.81, 9.16, 9.5], [5.8, 5.8, 10.27], [0.0, 11.6, 10.13], [9.15, 4.77, 11.1], [0.99, 3.41, 11.26], [2.44, 6.83, 11.1], [10.6, 8.19, 11.26], [5.8, 0.0, 11.23], [7.64, 7.52, 12.05], [9.84, 1.86, 12.0], [3.95, 4.09, 12.05], [1.76, 9.74, 12.0], [8.25, 10.51, 12.89], [6.89, 2.45, 12.89], [3.35, 1.09, 12.89], [4.71, 9.15, 12.89], [5.8, 5.8, 13.79], [0.0, 0.0, 13.79], [9.15, 6.89, 14.69], [10.51, 3.35, 14.69], [2.45, 4.71, 14.69], [1.09, 8.25, 14.69], [9.72, 9.88, 15.57], [7.52, 3.92, 15.57], [1.88, 1.72, 15.57], [4.08, 7.68, 15.57], [0.0, 5.8, 16.33], [8.21, 1.02, 16.58], [4.78, 2.41, 16.58], [3.39, 10.58, 16.58], [6.82, 9.18, 16.58], [5.8, 5.8, 17.33], [0.0, 0.0, 17.33], [9.18, 4.78, 18.09], [1.02, 3.39, 18.09], [2.41, 6.82, 18.09], [10.58, 8.21, 18.09], [5.8, 0.0, 18.34], [7.68, 7.52, 19.1], [9.88, 1.88, 19.1], [3.92, 4.08, 19.1], [1.72, 9.72, 19.1], [8.25, 10.51, 19.97], [6.89, 2.45, 19.97], [3.35, 1.09, 19.97], [4.71, 9.15, 19.97], [5.8, 5.8, 20.88], [0.0, 0.0, 20.88], [9.15, 6.89, 21.78], [10.51, 3.35, 21.78], [2.45, 4.71, 21.78], [1.09, 8.25, 21.78], [9.73, 9.84, 22.61], [7.52, 3.98, 22.69], [1.88, 1.76, 22.61], [4.08, 7.63, 22.7], [0.0, 5.8, 23.45], [8.18, 1.01, 23.48], [4.76, 2.5, 23.6], [3.42, 10.58, 23.49], [6.84, 9.09, 23.6], [5.8, 5.8, 24.74], [0.01, 11.59, 24.2], [9.23, 4.79, 25.22], [1.05, 3.37, 25.22], [2.37, 6.81, 25.23], [10.56, 8.22, 25.22], [5.81, 11.6, 25.22], [7.64, 7.72, 26.32], [9.75, 1.81, 26.02], [3.97, 3.88, 26.33], [1.86, 9.8, 26.06], [8.23, 10.65, 26.81], [6.82, 2.53, 26.79], [3.38, 0.95, 26.81], [4.79, 9.06, 26.79], [0.0, 0.02, 27.35], [1.17, 8.12, 45.07], [2.33, 10.44, 45.26], [2.33, 10.44, 42.65], [4.65, 9.28, 42.57], [3.49, 1.16, 40.01], [2.33, 10.44, 40.01], [2.33, 10.44, 37.41], [0.01, 0.0, 37.41], [3.49, 1.16, 34.82], [2.33, 10.44, 34.82], [2.36, 10.42, 32.17], [3.49, 1.16, 32.18], [3.46, 1.1, 29.57], [2.32, 10.33, 29.58], [2.33, 4.64, 45.07], [3.49, 6.96, 45.26], [3.49, 6.96, 42.65], [5.81, 5.8, 42.57], [4.65, 9.28, 40.01], [3.49, 6.96, 40.01], [3.49, 6.96, 37.41], [1.17, 8.12, 37.41], [4.65, 9.28, 34.82], [3.49, 6.96, 34.82], [3.5, 6.98, 32.18], [4.68, 9.25, 32.19], [4.66, 9.27, 29.55], [3.46, 6.91, 29.55], [3.49, 1.16, 45.07], [4.65, 3.48, 45.26], [4.65, 3.48, 42.65], [6.97, 2.32, 42.57], [5.81, 5.8, 40.01], [4.65, 3.48, 40.01], [4.65, 3.48, 37.41], [2.33, 4.64, 37.41], [5.81, 5.8, 34.82], [4.65, 3.48, 34.82], [4.64, 3.46, 32.2], [5.81, 5.8, 32.24], [5.81, 5.8, 29.78], [4.58, 3.56, 29.4], [9.29, 6.96, 45.07], [10.45, 9.28, 45.26], [10.45, 9.28, 42.65], [1.17, 8.12, 42.57], [0.01, 0.0, 40.01], [10.45, 9.28, 40.01], [10.45, 9.28, 37.41], [8.13, 10.44, 37.41], [0.01, 0.0, 34.82], [10.45, 9.28, 34.82], [10.42, 9.28, 32.2], [0.01, 11.6, 32.27], [0.0, 11.59, 29.8], [10.43, 9.2, 29.65], [10.45, 3.48, 45.07], [0.01, 5.8, 45.26], [0.01, 5.8, 42.65], [2.33, 4.64, 42.57], [1.17, 8.12, 40.01], [0.01, 5.8, 40.01], [0.01, 5.8, 37.41], [9.29, 6.96, 37.41], [1.17, 8.12, 34.82], [0.01, 5.8, 34.82], [0.01, 5.8, 32.23], [1.17, 8.11, 32.29], [1.14, 8.08, 29.83], [0.01, 5.79, 29.61], [0.01, 11.6, 45.07], [1.17, 2.32, 45.26], [1.17, 2.32, 42.65], [3.49, 1.16, 42.57], [2.33, 4.64, 40.01], [1.17, 2.32, 40.01], [1.17, 2.32, 37.41], [10.45, 3.48, 37.41], [2.33, 4.64, 34.82], [1.17, 2.32, 34.82], [1.19, 2.31, 32.2], [2.35, 4.65, 32.31], [2.28, 4.66, 29.86], [1.18, 2.39, 29.65], [5.81, 5.8, 45.07], [6.97, 8.12, 45.26], [6.97, 8.12, 42.65], [9.29, 6.96, 42.57], [8.13, 10.44, 40.01], [6.97, 8.12, 40.01], [6.97, 8.12, 37.41], [4.65, 9.28, 37.41], [8.13, 10.44, 34.82], [6.97, 8.12, 34.82], [6.97, 8.14, 32.2], [8.12, 10.44, 32.18], [8.15, 10.5, 29.57], [7.03, 8.03, 29.4], [6.97, 2.32, 45.07], [8.13, 4.64, 45.26], [8.13, 4.64, 42.65], [10.45, 3.48, 42.57], [9.29, 6.96, 40.01], [8.13, 4.64, 40.01], [8.13, 4.64, 37.41], [5.81, 5.8, 37.41], [9.29, 6.96, 34.82], [8.13, 4.64, 34.82], [8.12, 4.62, 32.18], [9.26, 6.95, 32.3], [9.33, 6.93, 29.86], [8.15, 4.68, 29.55], [8.13, 10.44, 45.07], [9.29, 1.16, 45.26], [9.29, 1.16, 42.65], [0.01, 11.6, 42.57], [10.45, 3.48, 40.01], [9.29, 1.16, 40.01], [9.29, 1.16, 37.41], [6.97, 2.32, 37.41], [10.45, 3.48, 34.82], [9.29, 1.16, 34.82], [9.25, 1.17, 32.18], [10.44, 3.49, 32.29], [10.47, 3.51, 29.83], [9.28, 1.26, 29.59], [4.65, 9.28, 45.07], [5.81, 11.59, 45.26], [5.81, 11.6, 42.65], [8.13, 10.44, 42.57], [6.97, 2.32, 40.01], [5.81, 0.0, 40.01], [5.81, 0.0, 37.41], [3.49, 1.16, 37.41], [6.97, 2.32, 34.82], [5.81, 0.0, 34.82], [5.81, 11.6, 32.14], [6.94, 2.34, 32.19], [6.95, 2.32, 29.55], [5.8, 11.6, 29.6]], "relaxed_positions_A": [[5.8, 5.8, 6.58], [9.19, 6.78, 7.8], [10.69, 3.17, 7.83], [2.41, 4.82, 7.8], [0.92, 8.43, 7.84], [9.74, 9.61, 8.77], [7.63, 4.19, 8.42], [1.85, 1.99, 8.76], [3.97, 7.41, 8.42], [11.6, 5.8, 9.37], [8.17, 1.0, 9.44], [4.79, 2.44, 9.5], [3.43, 10.6, 9.44], [6.81, 9.16, 9.5], [5.8, 5.8, 10.27], [0.0, 11.6, 10.13], [9.15, 4.77, 11.1], [0.99, 3.41, 11.26], [2.44, 6.83, 11.1], [10.6, 8.19, 11.26], [5.8, 0.0, 11.23], [7.64, 7.52, 12.05], [9.84, 1.86, 12.0], [3.95, 4.09, 12.05], [1.76, 9.74, 12.0], [8.25, 10.51, 12.89], [6.89, 2.45, 12.89], [3.35, 1.09, 12.89], [4.71, 9.15, 12.89], [5.8, 5.8, 13.79], [0.0, 0.0, 13.79], [9.15, 6.89, 14.69], [10.51, 3.35, 14.69], [2.45, 4.71, 14.69], [1.09, 8.25, 14.69], [9.72, 9.88, 15.57], [7.52, 3.92, 15.57], [1.88, 1.72, 15.57], [4.08, 7.68, 15.57], [0.0, 5.8, 16.33], [8.21, 1.02, 16.58], [4.78, 2.41, 16.58], [3.39, 10.58, 16.58], [6.82, 9.18, 16.58], [5.8, 5.8, 17.33], [0.0, 0.0, 17.33], [9.18, 4.78, 18.09], [1.02, 3.39, 18.09], [2.41, 6.82, 18.09], [10.58, 8.21, 18.09], [5.8, 0.0, 18.34], [7.68, 7.52, 19.1], [9.88, 1.88, 19.1], [3.92, 4.08, 19.1], [1.72, 9.72, 19.1], [8.25, 10.51, 19.97], [6.89, 2.45, 19.97], [3.35, 1.09, 19.97], [4.71, 9.15, 19.97], [5.8, 5.8, 20.88], [0.0, 0.0, 20.88], [9.15, 6.89, 21.78], [10.51, 3.35, 21.78], [2.45, 4.71, 21.78], [1.09, 8.25, 21.78], [9.73, 9.83, 22.61], [7.52, 3.98, 22.69], [1.87, 1.76, 22.61], [4.08, 7.62, 22.69], [0.0, 5.8, 23.44], [8.18, 1.01, 23.47], [4.76, 2.5, 23.59], [3.42, 10.58, 23.48], [6.84, 9.09, 23.59], [5.8, 5.8, 24.75], [0.0, 11.59, 24.19], [9.23, 4.79, 25.21], [1.05, 3.37, 25.21], [2.37, 6.8, 25.22], [10.56, 8.22, 25.22], [5.8, 11.6, 25.2], [7.65, 7.72, 26.3], [9.75, 1.8, 26.01], [3.96, 3.88, 26.3], [1.86, 9.79, 26.04], [8.23, 10.65, 26.81], [6.82, 2.52, 26.78], [3.39, 0.95, 26.81], [4.79, 9.07, 26.78], [0.0, 0.01, 27.35], [1.16, 8.12, 45.09], [2.33, 10.43, 45.28], [2.33, 10.43, 42.66], [4.65, 9.27, 42.59], [3.49, 1.16, 40.02], [2.33, 10.44, 40.02], [2.33, 10.44, 37.43], [0.01, -0.0, 37.43], [3.49, 1.16, 34.84], [2.33, 10.44, 34.84], [2.36, 10.42, 32.19], [3.49, 1.16, 32.19], [3.46, 1.1, 29.57], [2.33, 10.33, 29.58], [2.32, 4.64, 45.09], [3.49, 6.95, 45.28], [3.49, 6.96, 42.66], [5.8, 5.79, 42.59], [4.65, 9.28, 40.02], [3.49, 6.96, 40.02], [3.49, 6.96, 37.43], [1.17, 8.12, 37.43], [4.65, 9.28, 34.84], [3.49, 6.96, 34.84], [3.5, 6.97, 32.2], [4.68, 9.25, 32.19], [4.66, 9.27, 29.56], [3.46, 6.91, 29.56], [3.48, 1.16, 45.09], [4.64, 3.47, 45.28], [4.65, 3.48, 42.66], [6.96, 2.31, 42.59], [5.81, 5.8, 40.02], [4.65, 3.48, 40.02], [4.65, 3.48, 37.43], [2.33, 4.64, 37.43], [5.81, 5.8, 34.84], [4.65, 3.48, 34.84], [4.64, 3.46, 32.21], [5.8, 5.8, 32.25], [5.8, 5.8, 29.79], [4.58, 3.57, 29.4], [9.28, 6.96, 45.09], [10.44, 9.27, 45.28], [10.44, 9.27, 42.66], [1.17, 8.11, 42.59], [0.01, -0.0, 40.02], [10.44, 9.28, 40.02], [10.44, 9.28, 37.43], [8.12, 10.44, 37.43], [0.01, -0.0, 34.84], [10.44, 9.28, 34.84], [10.43, 9.28, 32.21], [0.01, 11.59, 32.27], [0.0, 11.59, 29.81], [10.43, 9.2, 29.66], [10.44, 3.48, 45.09], [0.01, 5.79, 45.28], [0.01, 5.8, 42.66], [2.33, 4.63, 42.59], [1.17, 8.12, 40.02], [0.01, 5.8, 40.02], [0.01, 5.8, 37.43], [9.28, 6.96, 37.43], [1.17, 8.12, 34.84], [0.01, 5.8, 34.84], [0.01, 5.8, 32.24], [1.17, 8.1, 32.3], [1.14, 8.09, 29.84], [0.01, 5.8, 29.6], [0.0, 11.59, 45.09], [1.17, 2.31, 45.28], [1.17, 2.32, 42.66], [3.49, 1.15, 42.59], [2.33, 4.64, 40.02], [1.17, 2.32, 40.02], [1.17, 2.32, 37.43], [10.44, 3.48, 37.43], [2.33, 4.64, 34.84], [1.17, 2.32, 34.84], [1.18, 2.31, 32.21], [2.35, 4.65, 32.31], [2.28, 4.66, 29.86], [1.18, 2.39, 29.67], [5.8, 5.8, 45.09], [6.96, 8.11, 45.28], [6.97, 8.12, 42.66], [9.28, 6.95, 42.59], [8.12, 10.44, 40.02], [6.97, 8.12, 40.02], [6.97, 8.12, 37.43], [4.65, 9.28, 37.43], [8.12, 10.44, 34.84], [6.97, 8.12, 34.84], [6.97, 8.13, 32.21], [8.12, 10.43, 32.19], [8.15, 10.49, 29.57], [7.03, 8.02, 29.4], [6.96, 2.32, 45.09], [8.12, 4.63, 45.28], [8.13, 4.64, 42.66], [10.44, 3.47, 42.59], [9.28, 6.96, 40.02], [8.12, 4.64, 40.02], [8.12, 4.64, 37.43], [5.81, 5.8, 37.43], [9.28, 6.96, 34.84], [8.12, 4.64, 34.84], [8.11, 4.62, 32.2], [9.26, 6.94, 32.31], [9.33, 6.93, 29.86], [8.15, 4.68, 29.56], [8.12, 10.43, 45.09], [9.28, 1.15, 45.28], [9.29, 1.16, 42.66], [0.01, 11.59, 42.59], [10.44, 3.48, 40.02], [9.28, 1.16, 40.02], [9.28, 1.16, 37.43], [6.97, 2.32, 37.43], [10.44, 3.48, 34.84], [9.28, 1.16, 34.84], [9.25, 1.17, 32.19], [10.44, 3.49, 32.3], [10.46, 3.5, 29.84], [9.28, 1.26, 29.59], [4.64, 9.28, 45.09], [5.8, 11.59, 45.28], [5.81, 11.59, 42.66], [8.12, 10.43, 42.59], [6.97, 2.32, 40.02], [5.81, -0.0, 40.02], [5.81, -0.0, 37.43], [3.49, 1.16, 37.43], [6.97, 2.32, 34.84], [5.81, -0.0, 34.84], [5.8, 11.6, 32.15], [6.93, 2.34, 32.2], [6.95, 2.32, 29.56], [5.8, 11.59, 29.61]], "largest_force_eV_per_A": 0.013}, "notes_on_the_results": {"warnings": ["SrBr₂'s bare levels, and so the dipole, are those of its partly filled plane, and may be far from a real surface's. So may the line-up, where the crystals hardly bond."]}, "run_times": ["structure search with the learned potential PET-MAD and D3 (230 atoms): 313 s on 16 vCPUs (AMD EPYC).", "r²SCAN+rVV10 potentials and edges of a bulk crystal in our DFT code, 2 runs (2 to 30 atoms): 3 to 19 s each on 16 vCPUs (AMD EPYC, Intel Xeon).", "HSE06 band edges of a bulk crystal in our DFT code (30 atoms): 23 s on 60 vCPUs (AMD EPYC).", "HSE06 band edges of a bulk crystal in our DFT code (2 atoms): 4 s on 16 vCPUs (AMD EPYC).", "r²SCAN+rVV10 relaxation of a slab in our DFT code, 3 runs (90 to 230 atoms): 47 to 424 s each on 16 vCPUs (AMD EPYC).", "r²SCAN+rVV10 single point of a slab in our DFT code, 3 runs (90 to 230 atoms): 51 to 279 s each on 16 vCPUs (AMD EPYC, Intel Xeon)."]}